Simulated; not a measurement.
{"material": "P4₂/nmc HfO₂(001) on P4₂/mcm AgTaF₆(001)", "family": "junctions of semiconductors and insulators", "design": {"substrate": "AgTaF6", "film": "HfO2 P4_2/nmc", "fit": 1}, "method": "One abrupt interface between two stoichiometric slabs in vacuum, at 0 K, with the film strained to the substrate. Indices are on the axes of each space group's standard setting. Each crystal was relaxed beforehand in r²SCAN+rVV10 in VASP. The learned potential PET-MAD ranked its faces and endings, and with D3 chose the arrangement, and but for magnetic metals and some other magnets set the film's thinning and inner displacements and each slab's far face, which DFT holds as they are. r²SCAN+rVV10 in our DFT code (PAW, 480 eV, dipole correction) relaxed up to 6 Å on each side of the interface, and the same atoms of each slab alone, for up to three pairs of endings. The values are those of the pair with the highest work of separation less the cost of its two cuts, which is the potential's less what the bare slabs gain in DFT. Band edges are those of the unstrained bulk crystals in HSE06, plus any spin–orbit shift from r²SCAN in VASP, lined up by the atoms' potentials in each slab's middle, and followed to the interface along any field there.", "check_against_measurements": {"summary": "The valence offsets were compared with published measurements on 103 pairs, whatever face was measured, and the conduction offsets on 40, many of them derived from measured gaps. They were 0.91 and 0.93 eV off (root mean square). Half of the valence offsets were within 0.38 eV, but 19 missed by over 1 eV, and the worst by 3.9 eV. Sorted afterwards, those with a face that is said to be made neutral by a partly filled plane, or with a warning of a field, did no better than predicting no change, and those with a gap of over 6 eV were about 1.2 eV off. The work and the dipole are unchecked. About a fifth of the library was added after this comparison: most of its magnets, ordered alloys and semimetals, every crystal of over 24 atoms, and those with Pr, Nd or a noble gas.", "properties": {"valence offset": {"bar": "missed, with a mean error in a change of 0.92 eV, against a bar of 0.35 and 1.76 for predicting no change", "least_change_taken_as_resolved": "0.95 eV"}, "conduction offset": {"bar": "missed, with a mean error in a change of 0.70 eV, against a bar of 0.35 and 1.42 for predicting no change", "least_change_taken_as_resolved": "0.95 eV"}}}, "warnings": ["Nothing tests how far the two crystals would react in time, or whether this interface could be grown. Other faces, endings or oxygen contents can give very different values."], "caution": "Some of these results are doubtful; see the notes after them.", "substrate": {"formula": "AgTaF6", "space_group": "P4_2/mcm", "lattice_lengths_A": [4.951, 4.951, 9.277], "face": "(001)", "cells_in_the_ending": 2, "outer_planes_before_relaxing": "Ag, F₄ at 1.0 Å, Ta₂F₄ at 2.3 Å", "on_the_relaxed_bare_face": "each element's outermost atom lies at a depth of 0.0 Å for F, 0.3 Å for Ag and 1.5 Å for Ta", "hse06_gap_eV": 5.2, "r2scan_rvv10_gap_without_spin_orbit_coupling_eV": 3.81, "spin_orbit_coupling_included": true, "bare_ionisation_energy_eV": 8.26, "bare_electron_affinity_eV": 3.06}, "film": {"formula": "HfO2", "space_group": "P4_2/nmc", "lattice_lengths_A": [3.564, 3.564, 5.152], "face": "(001)", "cells_in_the_ending": 1, "outer_planes_before_relaxing": "O, Hf at 1.0 Å, O at 2.1 Å, O at 2.6 Å", "on_the_relaxed_bare_face": "each element's outermost atom lies at a depth of 0.0 Å for O and 1.0 Å for Hf", "note": "The lattice lengths are the unstrained crystal's, and the bare levels the strained film's.", "hse06_gap_eV": 6.3, "r2scan_rvv10_gap_without_spin_orbit_coupling_eV": 5.16, "spin_orbit_coupling_included": true, "bare_ionisation_energy_eV": 9.09, "bare_electron_affinity_eV": 2.79}, "fit": "4 cells of HfO₂(001) on 2 of AgTaF₆(001), with [110] along [100], in 49.0 Å² and 148 atoms; the film is strained by −1.8% and −1.8% in the plane and +1.0% along its normal", "values": {"valence_offset_eV": 0.09, "conduction_offset_eV": 1.19, "work_of_separation_J_per_m2": 0.8, "shortest_distance_across_A": 2.21, "interface_dipole_eV": 0.93, "alignment": "between types I and II, as the two valence edges are nearly level"}, "standard_errors": {}, "definitions": {"valence_offset_eV": "The film's valence edge less the substrate's.", "conduction_offset_eV": "The film's conduction edge less the substrate's.", "work_of_separation_J_per_m2": "The energy to part the interface into two relaxed slabs, with the film still strained.", "shortest_distance_across_A": "The shortest distance between an atom of the substrate and one of the film.", "interface_dipole_eV": "How far joining raises the film's levels against the substrate's, from where a common vacuum level puts them."}, "search": ["the learned potential PET-MAD, with D3's dispersion, relaxed 32 placings, and has a work of separation of 0.79 J/m² for this one", "AgTaF₆(001) is made neutral by a partly filled outer plane, and ends, before relaxing and in 2 cells of its face, in Ag, F₄ at 1.0 Å, Ta₂F₄ at 2.3 Å", "HfO₂ ends, before relaxing and in one cell of its face, in O, Hf at 1.0 Å, O at 2.1 Å, O at 2.6 Å"], "other_endings": [], "bonding": "shortest distance across 2.21 Å (O–Ag, the film's atom first); contacts within 1.17 times their covalent radii and 0.7 Å of both atoms' shortest: O–Ag 4.1 per nm² at 2.21–2.34 Å, Hf–F 4.1 per nm² at 2.36–2.41 Å", "structure": {"cell_A": [[4.951, 0.0, 0.0], [0.0, 9.902, 0.0], [0.0, 0.0, 50.4]], "symbols": "Ag F F F F Ta F F Ta F F F F F F Ag Ag F F F F Ta F F Ta F F F F F F Ag Ag F F F F Ta F F Ta F F F F F F Ag Ag F F F F Ta F F Ta F F F F F F Ag O Hf O O Hf O O Hf O O Hf O O Hf O O Hf O O Hf O O Hf O O Hf O O Hf O O Hf O O Hf O O Hf O O Hf O O Hf O O Hf O O Hf O O Hf O O Hf O O Hf O O Hf O O Hf O O Hf O O Hf O O Hf O O Hf O O Hf O O Hf O", "substrate_atoms": 64, "positions_from_the_learned_potential_A": [[4.94, 9.87, 7.15], [3.44, 8.21, 7.11], [1.56, 6.42, 7.21], [3.38, 3.41, 7.22], [1.52, 1.6, 7.14], [2.57, 7.23, 8.55], [1.3, 8.68, 8.71], [3.93, 5.93, 8.63], [2.38, 2.61, 8.57], [1.01, 3.9, 8.64], [3.67, 1.17, 8.74], [1.63, 6.36, 9.94], [3.62, 8.28, 9.78], [1.35, 1.55, 9.81], [3.32, 3.49, 9.95], [4.92, 9.88, 10.96], [4.94, 4.94, 10.93], [1.52, 8.39, 11.92], [3.44, 6.47, 11.92], [1.52, 3.44, 11.92], [3.44, 1.52, 11.92], [2.48, 7.43, 13.26], [3.83, 8.78, 13.26], [1.12, 6.07, 13.26], [2.48, 2.48, 13.26], [3.83, 3.83, 13.26], [1.12, 1.12, 13.26], [3.44, 6.47, 14.6], [1.52, 8.39, 14.6], [3.44, 1.52, 14.6], [1.52, 3.44, 14.6], [0.0, 0.0, 15.58], [0.0, 4.95, 15.58], [3.44, 8.39, 16.56], [1.52, 6.47, 16.56], [3.44, 3.44, 16.56], [1.52, 1.52, 16.56], [2.48, 7.43, 17.9], [1.12, 8.78, 17.9], [3.83, 6.07, 17.9], [2.48, 2.48, 17.9], [1.12, 3.83, 17.9], [3.83, 1.12, 17.9], [1.53, 6.49, 19.27], [3.46, 8.29, 19.28], [1.53, 1.49, 19.23], [3.5, 3.39, 19.23], [4.72, 0.21, 20.13], [4.61, 5.31, 20.26], [1.53, 8.94, 21.26], [3.09, 6.68, 21.7], [1.46, 3.7, 20.89], [3.13, 1.5, 21.29], [2.25, 8.03, 22.76], [3.79, 9.07, 22.52], [0.71, 6.9, 22.63], [2.21, 2.76, 22.35], [3.83, 3.82, 22.2], [0.71, 1.64, 22.35], [2.95, 7.12, 24.31], [1.39, 9.27, 23.99], [2.8, 1.88, 24.0], [1.54, 4.19, 23.4], [4.57, 5.22, 24.13], [3.14, 1.95, 43.29], [4.38, 3.19, 42.32], [3.15, 4.43, 41.35], [3.15, 1.95, 40.65], [1.89, 3.18, 39.65], [3.14, 4.4, 38.63], [3.14, 1.93, 38.05], [4.37, 3.17, 37.02], [3.14, 4.41, 35.97], [3.14, 1.94, 35.47], [1.9, 3.17, 34.42], [3.14, 4.41, 33.37], [3.14, 1.93, 32.87], [4.37, 3.17, 31.82], [3.28, 4.54, 30.82], [3.05, 2.0, 30.18], [1.82, 3.14, 29.03], [3.15, 4.4, 28.21], [2.81, 1.92, 27.27], [4.31, 3.12, 26.6], [3.11, 4.4, 25.56], [3.14, 6.9, 43.29], [4.38, 8.14, 42.32], [3.15, 9.38, 41.35], [3.15, 6.9, 40.65], [1.89, 8.13, 39.65], [3.14, 9.36, 38.63], [3.14, 6.88, 38.05], [4.37, 8.12, 37.02], [3.14, 9.36, 35.97], [3.14, 6.89, 35.47], [1.9, 8.12, 34.42], [3.14, 9.36, 33.37], [3.14, 6.88, 32.87], [4.37, 8.12, 31.82], [3.26, 9.47, 30.81], [3.09, 6.96, 30.17], [2.05, 8.2, 28.99], [3.61, 9.22, 28.22], [3.19, 6.91, 27.44], [4.53, 8.19, 26.55], [3.58, 9.52, 25.49], [0.67, 9.38, 43.29], [1.91, 0.71, 42.32], [0.67, 1.95, 41.35], [0.67, 9.38, 40.65], [4.37, 0.7, 39.65], [0.67, 1.93, 38.63], [0.67, 9.35, 38.05], [1.9, 0.7, 37.02], [0.66, 1.94, 35.97], [0.66, 9.36, 35.47], [4.37, 0.7, 34.42], [0.66, 1.93, 33.37], [0.66, 9.36, 32.87], [1.9, 0.7, 31.82], [0.6, 1.89, 30.8], [0.83, 9.37, 30.14], [4.39, 0.73, 29.35], [0.35, 2.05, 28.19], [1.16, 9.32, 27.16], [1.96, 0.73, 25.9], [0.51, 2.07, 25.44], [0.67, 4.42, 43.29], [1.91, 5.66, 42.32], [0.67, 6.9, 41.35], [0.67, 4.43, 40.65], [4.37, 5.65, 39.65], [0.67, 6.88, 38.63], [0.67, 4.4, 38.05], [1.9, 5.65, 37.02], [0.66, 6.89, 35.97], [0.66, 4.41, 35.47], [4.37, 5.65, 34.42], [0.66, 6.88, 33.37], [0.66, 4.41, 32.87], [1.9, 5.65, 31.82], [0.57, 6.81, 30.81], [0.75, 4.39, 30.19], [4.4, 5.67, 29.24], [0.71, 6.93, 28.19], [0.66, 4.43, 27.49], [1.92, 5.66, 26.56], [0.63, 6.78, 25.53]], "relaxed_positions_A": [[4.94, 9.87, 7.15], [3.44, 8.21, 7.11], [1.56, 6.42, 7.21], [3.38, 3.41, 7.22], [1.52, 1.6, 7.14], [2.57, 7.23, 8.55], [1.3, 8.68, 8.71], [3.93, 5.93, 8.63], [2.38, 2.61, 8.57], [1.01, 3.9, 8.64], [3.67, 1.17, 8.74], [1.63, 6.36, 9.94], [3.62, 8.28, 9.78], [1.35, 1.55, 9.81], [3.32, 3.49, 9.95], [4.92, 9.88, 10.96], [4.94, 4.94, 10.93], [1.52, 8.39, 11.92], [3.44, 6.47, 11.92], [1.52, 3.44, 11.92], [3.44, 1.52, 11.92], [2.48, 7.43, 13.26], [3.83, 8.78, 13.26], [1.12, 6.07, 13.26], [2.48, 2.48, 13.26], [3.83, 3.83, 13.26], [1.12, 1.12, 13.26], [3.44, 6.47, 14.6], [1.52, 8.39, 14.6], [3.44, 1.52, 14.6], [1.52, 3.44, 14.6], [0.0, 0.0, 15.58], [0.0, 4.95, 15.58], [3.44, 8.39, 16.56], [1.52, 6.47, 16.56], [3.44, 3.44, 16.56], [1.52, 1.52, 16.56], [2.48, 7.43, 17.9], [1.12, 8.78, 17.9], [3.83, 6.07, 17.9], [2.48, 2.48, 17.9], [1.12, 3.83, 17.9], [3.83, 1.12, 17.9], [1.53, 6.48, 19.26], [3.47, 8.3, 19.27], [1.52, 1.49, 19.21], [3.5, 3.39, 19.22], [4.73, 0.2, 20.18], [4.62, 5.32, 20.28], [1.56, 8.93, 21.23], [3.1, 6.66, 21.7], [1.43, 3.69, 20.86], [3.1, 1.49, 21.26], [2.26, 8.02, 22.75], [3.8, 9.06, 22.5], [0.72, 6.9, 22.6], [2.18, 2.75, 22.33], [3.81, 3.79, 22.16], [0.68, 1.63, 22.33], [2.96, 7.11, 24.29], [1.39, 9.28, 23.96], [2.78, 1.87, 23.97], [1.55, 4.21, 23.37], [4.56, 5.22, 24.11], [3.16, 1.96, 43.27], [4.39, 3.19, 42.3], [3.16, 4.44, 41.34], [3.16, 1.96, 40.63], [1.91, 3.18, 39.64], [3.16, 4.41, 38.62], [3.16, 1.93, 38.04], [4.39, 3.18, 37.0], [3.15, 4.42, 35.95], [3.15, 1.94, 35.46], [1.91, 3.18, 34.4], [3.15, 4.42, 33.35], [3.15, 1.94, 32.85], [4.39, 3.18, 31.8], [3.28, 4.54, 30.8], [3.05, 2.0, 30.17], [1.81, 3.13, 29.01], [3.14, 4.4, 28.2], [2.79, 1.92, 27.23], [4.3, 3.13, 26.58], [3.1, 4.41, 25.56], [3.16, 6.91, 43.27], [4.39, 8.15, 42.3], [3.16, 9.39, 41.34], [3.16, 6.91, 40.63], [1.91, 8.13, 39.64], [3.16, 9.36, 38.62], [3.16, 6.89, 38.04], [4.39, 8.13, 37.0], [3.15, 9.37, 35.95], [3.15, 6.89, 35.46], [1.91, 8.13, 34.4], [3.15, 9.37, 33.35], [3.15, 6.89, 32.85], [4.39, 8.13, 31.8], [3.27, 9.47, 30.79], [3.1, 6.96, 30.16], [2.06, 8.21, 28.97], [3.62, 9.23, 28.2], [3.2, 6.91, 27.43], [4.53, 8.19, 26.54], [3.58, 9.51, 25.47], [0.68, 9.38, 43.27], [1.92, 0.72, 42.3], [0.69, 1.96, 41.34], [0.69, 9.38, 40.63], [4.38, 0.71, 39.64], [0.68, 1.94, 38.62], [0.68, 9.36, 38.04], [1.91, 0.71, 37.0], [0.68, 1.94, 35.95], [0.68, 9.37, 35.46], [4.39, 0.7, 34.4], [0.68, 1.94, 33.35], [0.68, 9.37, 32.85], [1.91, 0.71, 31.8], [0.61, 1.89, 30.78], [0.85, 9.37, 30.13], [4.4, 0.72, 29.35], [0.33, 2.05, 28.18], [1.16, 9.33, 27.13], [1.96, 0.74, 25.86], [0.49, 2.07, 25.41], [0.68, 4.43, 43.27], [1.92, 5.67, 42.3], [0.69, 6.91, 41.34], [0.69, 4.43, 40.63], [4.38, 5.66, 39.64], [0.68, 6.89, 38.62], [0.68, 4.41, 38.04], [1.91, 5.66, 37.0], [0.68, 6.9, 35.95], [0.68, 4.42, 35.46], [4.39, 5.66, 34.4], [0.68, 6.89, 33.35], [0.68, 4.42, 32.85], [1.91, 5.66, 31.8], [0.57, 6.81, 30.79], [0.76, 4.39, 30.17], [4.41, 5.67, 29.22], [0.73, 6.93, 28.17], [0.65, 4.43, 27.48], [1.92, 5.67, 26.56], [0.64, 6.78, 25.52]], "largest_force_eV_per_A": 0.019}, "notes_on_the_results": {"warnings": ["AgTaF₆'s bare levels, and so the dipole, are those of its partly filled plane, and may be far from a real surface's. So may the line-up, where the crystals hardly bond.", "In the slab of HfO₂, the elements' potentials have shifted from the bulk's by amounts that differ by 0.30 eV, and their mean places its edges.", "Alone, the slab of AgTaF₆ has rearranged, moving an atom of F by 1.2 Å. Its bare levels are that slab's, and the work is measured against it."]}, "run_times": ["structure search with the learned potential PET-MAD and D3 (148 atoms): 657 s on 16 vCPUs (AMD EPYC).", "r²SCAN+rVV10 potentials and edges of a bulk crystal in our DFT code, 2 runs (6 to 16 atoms): 4 to 7 s each on 16 vCPUs (AMD EPYC).", "HSE06 band edges of a bulk crystal in our DFT code, 2 runs (6 to 16 atoms): 7 to 9 s each on 16 vCPUs (AMD EPYC).", "r²SCAN+rVV10 relaxation of a slab in our DFT code, 3 runs (64 to 148 atoms): 60 to 642 s each on 16 vCPUs (AMD EPYC, Intel Xeon).", "r²SCAN+rVV10 single point of a slab in our DFT code, 3 runs (64 to 148 atoms): 24 to 147 s each on 16 vCPUs (AMD EPYC, Intel Xeon)."]}